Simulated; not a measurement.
{"material": "amorphous Si₅₆Mg₄₄ oxynitride with 28% N", "family": "silicate, aluminate and oxynitride glasses", "design": {"Al": 0, "Mg": 44, "Sr": 0, "La": 0, "Y": 0, "Sc": 0, "Ta": 0, "Ti": 0, "nitrogen": 28}, "nominal_atomic_percent": {"Si": 23.64, "Mg": 18.58, "O": 41.6, "N": 16.18}, "method": "One small cell of this glass, which a learned potential quenched from the melt. r²SCAN in the DFT code relaxed the atoms without spin, in a cell whose volume the potential had set, and HSE06 was run on the result. A gap lies between a cell's highest filled and lowest empty levels at Γ, so tail and defect states count. The formation energy is from the elements' crystals and O₂ and N₂ molecules, with no correction. The quench is many orders of magnitude faster than any real melt's, and the glass has no hydrogen or pores, so a deposited film may be denser or lighter. This composition may crystallise, unmix or lose nitrogen when it is really melted.", "check_against_measurements": "None of these values has been checked against measurements.", "atoms_in_the_cell": {"Mg": 15, "N": 14, "O": 34, "Si": 20}, "shows_crystalline_order": false, "formation_energy_ev_per_atom": -2.341, "r2scan_gap_ev": 3.504, "hse06_gap_ev": 4.433, "relaxation": {"converged": true, "steps": 5, "energy_change_ev": -0.106, "largest_force_left_ev_per_angstrom": 0.024}, "structure_from_the_learned_potential": {"cubic_cell_side_angstrom": 10.04, "positions_angstrom": {"Mg": [[7.97, 9.714, 7.339], [6.957, 4.756, 7.997], [7.682, 4.486, 3.582], [4.397, 7.115, 9.836], [1.215, 0.177, 8.269], [3.764, 2.177, 3.873], [1.351, 0.823, 4.466], [1.672, 2.693, 9.997], [5.495, 6.351, 4.249], [2.757, 6.968, 2.387], [4.829, 9.564, 3.285], [4.138, 0.731, 6.348], [9.209, 2.229, 6.72], [6.405, 10.037, 0.501], [9.035, 1.958, 2.347]], "N": [[9.727, 3.123, 0.032], [3.495, 2.706, 5.879], [9.492, 5.949, 5.331], [2.014, 7.253, 5.842], [0.854, 8.126, 8.562], [7.414, 7.005, 3.674], [5.162, 3.665, 7.943], [0.49, 0.453, 2.625], [0.714, 5.726, 7.874], [2.226, 0.747, 0.206], [5.854, 6.587, 8.414], [4.804, 5.485, 5.975], [1.753, 5.655, 3.537], [0.054, 7.994, 4.033]], "O": [[1.666, 8.515, 1.847], [5.16, 3.646, 0.644], [7.592, 1.226, 6.147], [4.393, 9.013, 0.217], [2.95, 9.762, 5.123], [9.113, 4.193, 2.36], [7.118, 9.028, 8.972], [8.869, 8.364, 1.698], [4.609, 8.098, 6.307], [3.309, 0.063, 7.961], [3.308, 6.77, 8.122], [3.991, 7.742, 3.815], [2.107, 2.755, 8.213], [3.31, 0.598, 2.66], [5.411, 0.966, 4.554], [9.134, 1.087, 8.393], [1.679, 2.703, 3.737], [8.401, 6.65, 8.78], [5.923, 4.963, 2.865], [0.832, 3.791, 6.083], [1.011, 1.326, 6.35], [8.563, 4.097, 7.111], [8.122, 8.316, 6.063], [6.049, 3.302, 5.369], [7.177, 2.87, 9.179], [4.003, 5.974, 1.295], [6.823, 7.125, 0.802], [1.554, 4.069, 1.422], [7.98, 1.172, 0.84], [5.03, 1.311, 9.619], [6.412, 9.177, 2.292], [0.077, 5.975, 0.487], [7.75, 2.386, 3.769], [3.672, 3.811, 2.773]], "Si": [[1.96, 2.713, 6.642], [4.717, 6.652, 7.167], [1.766, 7.06, 7.545], [6.746, 1.878, 4.93], [4.758, 4.637, 1.834], [10.009, 6.729, 9.063], [7.047, 7.438, 9.221], [0.121, 8.812, 2.562], [3.698, 0.241, 9.515], [8.548, 2.038, 9.632], [2.004, 0.183, 1.774], [2.02, 4.092, 3.02], [7.369, 7.869, 2.197], [5.524, 2.866, 9.306], [3.314, 8.199, 5.274], [0.916, 6.59, 4.63], [8.604, 7.424, 4.85], [9.98, 4.433, 1.037], [4.769, 3.812, 6.337], [9.863, 4.95, 6.666]]}}, "structure_relaxed_by_dft": {"cubic_cell_side_angstrom": 10.04, "positions_angstrom": {"Mg": [[7.955, 9.716, 7.326], [6.923, 4.726, 7.986], [7.72, 4.574, 3.522], [4.371, 7.098, 9.812], [1.206, 0.16, 8.316], [3.757, 2.185, 3.859], [1.342, 0.825, 4.475], [1.665, 2.697, 9.976], [5.492, 6.332, 4.254], [2.771, 6.974, 2.404], [4.836, 9.566, 3.311], [4.131, 0.739, 6.337], [9.2, 2.252, 6.749], [6.42, 10.009, 0.505], [9.028, 2.001, 2.342]], "N": [[9.717, 3.117, 0.036], [3.462, 2.696, 5.862], [9.515, 5.961, 5.34], [2.029, 7.254, 5.849], [0.898, 8.11, 8.587], [7.443, 6.963, 3.667], [5.119, 3.622, 7.944], [0.48, 0.468, 2.613], [0.721, 5.702, 7.866], [2.222, 0.738, 0.197], [5.855, 6.578, 8.421], [4.771, 5.481, 5.977], [1.762, 5.66, 3.543], [0.063, 8.0, 4.039]], "O": [[1.679, 8.524, 1.867], [5.163, 3.658, 0.636], [7.579, 1.246, 6.152], [4.385, 8.993, 0.213], [2.973, 9.755, 5.101], [9.174, 4.2, 2.378], [7.113, 9.019, 8.966], [8.872, 8.406, 1.717], [4.624, 8.103, 6.318], [3.338, 0.079, 7.966], [3.314, 6.757, 8.118], [4.005, 7.743, 3.827], [2.091, 2.765, 8.201], [3.321, 0.598, 2.65], [5.423, 0.986, 4.554], [9.114, 1.086, 8.403], [1.674, 2.699, 3.714], [8.421, 6.677, 8.74], [5.919, 4.955, 2.862], [0.766, 3.731, 6.082], [1.003, 1.293, 6.357], [8.531, 4.125, 7.096], [8.111, 8.322, 6.044], [6.028, 3.324, 5.38], [7.174, 2.881, 9.174], [4.006, 5.986, 1.297], [6.852, 7.114, 0.797], [1.57, 4.073, 1.401], [7.963, 1.178, 0.853], [5.045, 1.293, 9.656], [6.406, 9.146, 2.298], [0.061, 5.977, 0.484], [7.758, 2.425, 3.786], [3.665, 3.826, 2.77]], "Si": [[1.935, 2.693, 6.643], [4.722, 6.65, 7.169], [1.771, 7.041, 7.544], [6.746, 1.919, 4.937], [4.751, 4.644, 1.831], [10.024, 6.721, 9.053], [7.064, 7.428, 9.213], [0.138, 8.823, 2.574], [3.709, 0.234, 9.522], [8.534, 2.035, 9.643], [2.001, 0.201, 1.776], [2.009, 4.101, 3.01], [7.387, 7.848, 2.201], [5.52, 2.847, 9.309], [3.332, 8.195, 5.287], [0.927, 6.598, 4.635], [8.618, 7.418, 4.851], [9.994, 4.431, 1.027], [4.729, 3.801, 6.339], [9.855, 4.939, 6.661]]}}, "run_times": ["a learned potential's quench at 7 K/ps in LAMMPS, 4 melts to a run, 4 runs (398 to 405 atoms): 3,755 to 3,980 s each on 4 vCPUs (AMD EPYC).", "a learned potential's quench of 6 small cells in LAMMPS (76 atoms): 263 s on 4 vCPUs (AMD EPYC).", "r²SCAN relaxation, 6 runs (76 to 83 atoms): 20 to 39 s each on 16 vCPUs (Intel Xeon).", "r²SCAN single point, 6 runs (76 to 83 atoms): 8 to 13 s each on 16 vCPUs (Intel Xeon).", "HSE06 single point, 6 runs (76 to 83 atoms): 19 to 48 s each on 16 vCPUs (Intel Xeon)."]}